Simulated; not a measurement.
{"material": "LiNi2Si", "structure_type": "space group Fm-3m", "space_group": "Fm-3m (225)", "method": "Plane-wave PAW DFT, on a perfect, fully ordered crystal. r²SCAN, PBEsol and RPBE each relaxed it at 0 K within its space group, and searched its primitive cell for a lower electronic or magnetic state. Each keeps its own lattice. The main method is r²SCAN, whose lattice and moments any further method takes, with no such search. Spin–orbit coupling is left out unless it's named. The values are thermal means at 295 K over the interpolated bands' Fermi surface, of both spins. ρλ is the resistivity times the mean free path if every state has the same path, and at equal specularity and reflection a lower one usually means that walls and grain boundaries cost less. Its mean is that of the mean conductivity. The ballistic conductance is per area of the named plane. Sheets are counted in the double-zone scheme where the space group sticks bands together. A separate HSE06 run did search for a lower state, and the doubts give its result. These values have no lab check of their own.", "conventional_cell_by_method": {"r²SCAN": {"a_A": 5.4864}, "PBEsol": {"a_A": 5.4769}, "RPBE": {"a_A": 5.5971}}, "primitive_cell_in_r²SCAN": {"vectors_A": [[0.0, 2.7432, 2.7432], [2.7432, 0.0, 2.7432], [2.7432, 2.7432, 0.0]], "fractional_sites": [["Li", 0.0, 0.0, 0.0], ["Ni", 0.25, 0.25, 0.25], ["Ni", 0.75, 0.75, 0.75], ["Si", 0.5, 0.5, 0.5]]}, "doubts": ["Some of these results are doubtful; see the notes after them."], "by_method": {"r²SCAN": {"rho_lambda_1e-16_ohm_m2": 6.31, "ballistic_conductance_1e15_S_m2": {"(001)": 1.15, "(110)": 1.19, "(111)": 1.23, "mean over all planes": 1.19}, "area_of_both_spins_per_A2": 48.5, "mean_speed_1e5_m_s": 6.27, "states_per_eV_and_atom": 0.541}, "PBEsol": {"rho_lambda_1e-16_ohm_m2": 6.26, "ballistic_conductance_1e15_S_m2": {"(001)": 1.16, "(110)": 1.2, "(111)": 1.24, "mean over all planes": 1.2}, "area_of_both_spins_per_A2": 48.9, "mean_speed_1e5_m_s": 6.19, "states_per_eV_and_atom": 0.546}, "RPBE": {"rho_lambda_1e-16_ohm_m2": 6.54, "ballistic_conductance_1e15_S_m2": {"(001)": 1.11, "(110)": 1.15, "(111)": 1.18, "mean over all planes": 1.15}, "area_of_both_spins_per_A2": 46.7, "mean_speed_1e5_m_s": 5.85, "states_per_eV_and_atom": 0.591}, "r²SCAN with spin–orbit coupling": {"rho_lambda_1e-16_ohm_m2": 6.34, "ballistic_conductance_1e15_S_m2": {"(001)": 1.14, "(110)": 1.18, "(111)": 1.22, "mean over all planes": 1.18}, "area_of_both_spins_per_A2": 48.2, "mean_speed_1e5_m_s": 6.24, "states_per_eV_and_atom": 0.542}, "LAK": {"rho_lambda_1e-16_ohm_m2": 6.37, "ballistic_conductance_1e15_S_m2": {"(001)": 1.13, "(110)": 1.18, "(111)": 1.22, "mean over all planes": 1.18}, "area_of_both_spins_per_A2": 48.0, "mean_speed_1e5_m_s": 5.95, "states_per_eV_and_atom": 0.577}, "TASK": {"rho_lambda_1e-16_ohm_m2": 6.27, "ballistic_conductance_1e15_S_m2": {"(001)": 1.15, "(110)": 1.2, "(111)": 1.24, "mean over all planes": 1.2}, "area_of_both_spins_per_A2": 48.8, "mean_speed_1e5_m_s": 6.76, "states_per_eV_and_atom": 0.499}, "HSE06": {"rho_lambda_1e-16_ohm_m2": 6.34, "ballistic_conductance_1e15_S_m2": {"(001)": 1.13, "(110)": 1.18, "(111)": 1.23, "mean over all planes": 1.18}, "area_of_both_spins_per_A2": 48.2, "mean_speed_1e5_m_s": 8.16, "states_per_eV_and_atom": 0.404}}, "mean_rho_lambda": {"range_across_methods_as_percent_of_their_mean": 4.5, "over_copper's_in_the_same_functional": {"r²SCAN": 0.959, "PBEsol": 0.959, "RPBE": 0.945, "r²SCAN with spin–orbit coupling": 0.963, "LAK": 0.966, "TASK": 0.954, "HSE06": 0.964}}, "sheets_in_r²SCAN_at_0_K_with_at_least_1_percent_of_the_area": [{"copies": 1, "form": "open", "percent_of_the_area": 51.0, "mean_speed_1e5_m_s": 5.77}, {"copies": 1, "form": "open", "percent_of_the_area": 31.0, "mean_speed_1e5_m_s": 4.66}, {"copies": 1, "form": "closed, around holes", "percent_of_the_area": 18.0, "mean_speed_1e5_m_s": 10.3}], "percent_of_the_projected_states_within_0.1_eV_of_the_Fermi_level_in_r²SCAN": {"Li s": 1, "Li p": 1, "Ni s": 6, "Ni p": 3, "Ni d": 67, "Si s": 2, "Si p": 20}, "notes_on_the_results": {"doubts": ["In HSE06 the program warned of a possible lower state, with a gap or unpaired spins, though true metals can get that warning too. A search of the primitive cell found one 39 meV an atom lower, with moments of up to 0.61 µB. All other HSE06 values here are of the higher state. In HSE06 the lower one's mean ρλ is 11.3e-16 Ω m², or 1.78 times the higher one's. Hybrids tend to overstate metals' magnetism, and no finer mesh was tried, so the real crystal may have no such state."]}, "run_times": ["r²SCAN relaxation of the crystal, with a search for lower electronic states, in the DFT code (4 atoms): 61 s on 32 vCPUs (AMD EPYC).", "PBEsol relaxation of the crystal, with a search for lower electronic states, in the DFT code (4 atoms): 30 s on 32 vCPUs (AMD EPYC).", "RPBE relaxation of the crystal, with a search for lower electronic states, in the DFT code (4 atoms): 20 s on 32 vCPUs (Intel Xeon).", "r²SCAN Fermi surface, in the DFT code (4 atoms): 15 s on 16 vCPUs (Intel Xeon).", "PBEsol Fermi surface, in the DFT code (4 atoms): 6 s on 16 vCPUs (Intel Xeon Platinum 8488C).", "RPBE Fermi surface, in the DFT code (4 atoms): 15 s on 16 vCPUs (Intel Xeon).", "r²SCAN with spin–orbit coupling Fermi surface, in the DFT code (4 atoms): 11 s on 16 vCPUs (AMD EPYC 9755).", "LAK Fermi surface, in the DFT code (4 atoms): 12 s on 16 vCPUs (Intel Xeon).", "TASK Fermi surface, in the DFT code (4 atoms): 8 s on 16 vCPUs (Intel Xeon).", "HSE06 Fermi surface, in the DFT code (4 atoms): 10 s on 16 vCPUs (AMD EPYC).", "HSE06 Fermi surface after a search for lower electronic states, in the DFT code (4 atoms): 151 s on 16 vCPUs (Intel Xeon)."]}